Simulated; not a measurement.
{"reaction": "MoO2I2 + BH3 → MoH(O)(BH2O)I2", "what": "Addition in the gas: the B–H bond of BH3 adds across Mo=O, with H going to Mo.", "about": "One reaction of two uncharged molecules in the gas. The first is a precursor for atomic layer or chemical vapour deposition, a fragment of one or the product of its earlier exchanges, and the other a co-reactant, etchant, by-product or radical that it may meet. Such reactions run where doses overlap, and are only analogues of those on a surface. The reaction was listed by rule, so the same pair may react faster in another way, and its molecules may never have been made. Each is taken as a monomer, though some, such as BH3 and many of Al's, dimerise. Formulas show which atoms are joined, and no multiple bonds.", "method": {"program": "PySCF 2.15.1, in Gaussian basis sets with density fitting. Elements beyond Kr have scalar-relativistic core potentials, and lighter ones no relativity.", "search": "The learned potential OrbMol-v2 searched each molecule's shapes, conformers and spins. It sought the path from random guesses with the bonds half made, and by drawing the free molecules together, and followed each saddle down on both sides. Isomers of one complex are taken to interconvert freely.", "structures": "The lowest few forms of each molecule and the lowest path's saddles were relaxed in ωB97X-D3(BJ), in def2-TZVP with def2-SVP on C and H. So were that path's intermediates, and the reactants' complex and the deepest one where the potential binds them by over 34 kJ/mol, in one whole spin. That functional also gave the harmonic vibrations (by finite differences), the dipoles, the Mayer bond orders and the Hirshfeld charges, whose free atoms are spherical, spin-restricted Hartree–Fock ones.", "energies": "Single points on those structures in def2-TZVPD, with no counterpoise correction. ωB97M-V is the main method, and each molecule has the spin that is lowest in it. Open shells are unrestricted, and so is a singlet saddle, pair's complex or molecule with a partly filled d shell, where ωB97X-D3(BJ) finds that lower. Those states were tested for stability only in that functional, from which the others start. The d⁰ molecules of Cr, Ru and Os were tested too, unless a doubt says otherwise, but are taken as open shells only where all four functionals prefer that by 8 kJ/mol or more, since exact exchange favours it. Other singlet molecules are restricted and untested. r²SCAN has no exact exchange, and usually puts barriers too low. Spin–orbit coupling is left out, but for the levels of free O, OH and halogen atoms, which are from separate first-order PBE0 runs in our DFT code.", "CCSD(T)": "On restricted Hartree–Fock orbitals with a frozen core, in def2-TZVPP, plus MP2's change on going to def2-QZVPP. It isn't extrapolated to a complete basis. Transition metals' outer s and p shells, and the d shells of Ga to Br and In to I, are correlated in these valence bases with no counterpoise correction, which overbinds their saddles and complexes (by up to 26 kJ/mol, or 39%, in a few tests in MP2).", "thermal_terms": "Ideal gases at 1 bar, of rigid rotors with unscaled harmonic vibrations, each in one conformer. The entropy of modes under about 100 cm⁻¹ is damped by Grimme's formula. All the methods share these terms.", "rates": "Transition-state theory from the free reactants over each saddle, with Eckart's tunnelling. That is in series with their meeting, as hard spheres 5 Å across, and with the products' parting, by detailed balance with such a meeting (or for a single product, with its falling apart at kT/h). They're forward rates, in the limit of high pressure, with any complex in a steady state. An error of 10 kJ/mol changes one eightfold at 300 °C. The shared entropies' error can be tenfold too, and isn't in the spread."}, "known_errors": ["Against measurements on small molecules, ωB97M-V missed three of our five marks. Its reaction enthalpies are off by 7 kJ/mol on average (8%) in 27 cases with no transition metal, which passed, and by 20 (24%) in 14 with one, which missed. Its 16 rates of abstraction are off threefold on average, which passed. Its 12 other rates are off twentyfold, and their changes between like cases by 106%, which missed. The worst are its only two of transition metals: Ti(NMe2)4 with NH3 is ten million times too slow, for no known reason, and Fe(CO)4 with H2, which changes spin, 20,000 times too fast. Its 20 activation energies are off by 7 kJ/mol (42%), which missed. In that order CCSD(T), which lacks that Ti case, is off by 6%, 16%, elevenfold, eightfold and 21%. Four more cases have no calculated rate. Nearly all the rates are of silanes and germanes, and none is of Mo, W, Ru, Rh or Ir, nor of an exchange between centres, a silylation, an addition to an oxo or a transfer of O.", "In 47 random cases with a rate, most of them small, a separate search from other random starts gave one over ten times higher in 1 (2%), by 300,000 times, and over ten times lower in 2.", "DFT refines only the potential's lowest saddle for a stage, unless that fails. "], "molecules": {"MoO2I2": {"spin": "singlet", "charges_e": ["Mo +0.75"], "dipole_D": 1.74, "symmetry_number": 2}, "BH3": {"spin": "singlet", "reacting_bonds": ["B–H 1.20 Å, order 0.98"], "charges_e": ["B +0.18"], "dipole_D": 0.0, "symmetry_number": 6}, "MoH(O)(BH2O)I2": {"spin": "singlet", "reacting_bonds": ["Mo–H 1.66 Å, order 0.88", "B–O 1.35 Å, order 1.11"], "charges_e": ["Mo +0.72", "B +0.23"], "dipole_D": 1.41, "symmetry_number": 1}}, "the_parted_bond_in_the_product": "B–H 4.34 Å, order 0.00", "reaction_enthalpy_at_298_K_kJ_mol": {"ωB97M-V": -113.3, "PW6B95-D3(BJ)": -112.0, "PBE0-D3(BJ)": -114.0, "r²SCAN-D4": -100.8, "CCSD(T)": -93.3, "range": "20.7 kJ/mol, 19% of their mean size", "signs": "agree"}, "of_which_zero_point_kJ_mol": 10.3, "reaction_entropy_at_298_K_J_mol_K": -129.5, "ωB97M-V_reaction_free_energy_at_1_bar_kJ_mol": {"100 °C": -64.4, "200 °C": -50.6, "300 °C": -36.8, "400 °C": -23.1}, "paths": [{"whole_spin": "singlet", "tries": 64, "path": "The lowest found. A lower one may exist.", "stages": [{"no_saddle_in_DFT": "On the potential the free reactants can fall together into an intermediate with both the old and the new bonds with no barrier. ωB97X-D3(BJ) single points at 23 places on that approach, from +2 to -89 kJ/mol over those molecules in their lowest spins, rise by 6 kJ/mol, so there may be a barrier of up to about that, but a search from their top found no saddle of this reaction."}, {"saddle_between": "an intermediate with both the old and the new bonds and the product, by descents in DFT", "imaginary_mode_cm-1": "173i", "enthalpy_over_the_free_reactants_at_298_K_kJ_mol": {"ωB97M-V": -68.7, "PW6B95-D3(BJ)": -68.8, "PBE0-D3(BJ)": -71.8, "r²SCAN-D4": -60.4, "CCSD(T)": -53.4, "range": "18.4 kJ/mol, 28% of their mean size", "signs": "agree"}, "of_which_zero_point_kJ_mol": 9.3, "entropy_at_298_K_J_mol_K": -140.9, "parting": ["B–H 2.33 Å, order 0.04"], "forming": ["Mo–H 1.68 Å, order 0.87", "B–O 1.38 Å, order 1.06"], "charge_on_the_first_reactants_atoms_e": -0.06, "structure_Å": "Mo 0.00 0.00 0.00; I -1.33 1.34 -1.87; I -2.16 -0.08 1.43; O 0.32 -1.42 -0.76; O 1.33 0.31 1.27; B 2.04 1.49 1.23; H 3.10 1.49 0.68; H 0.91 1.17 -0.78; H 1.58 2.45 1.79"}], "lowest_complexes_found": [{"what": "an intermediate with both the old and the new bonds", "enthalpy_over_the_free_reactants_at_298_K_kJ_mol": {"ωB97M-V": -79.9, "PW6B95-D3(BJ)": -95.7, "PBE0-D3(BJ)": -101.7, "r²SCAN-D4": -95.4, "range": "21.8 kJ/mol, 23% of their mean size", "signs": "agree"}, "entropy_at_298_K_J_mol_K": -147.0, "parting": ["B–H 1.41 Å, order 0.38"], "forming": ["Mo–H 1.79 Å, order 0.56", "B–O 1.46 Å, order 0.87"], "other_bonds_between_the_two": ["Mo–B 2.39 Å, order 0.27"], "charge_on_the_first_reactants_atoms_e": 0.1}]}], "rates": {"°C": [100, 200, 300, 400], "log10_rate_constant_cm3_per_molecule_and_s": {"ωB97M-V": [-9.2, -9.2, -9.1, -9.1], "PW6B95-D3(BJ)": [-9.2, -9.2, -9.1, -9.1], "PBE0-D3(BJ)": [-9.2, -9.2, -9.1, -9.1], "r²SCAN-D4": [-9.2, -9.2, -9.2, -9.3], "CCSD(T)": [-9.2, -9.2, -9.3, -9.5], "range": [0.0, 0.0, 0.2, 0.4]}, "ωB97M-V_log10_chance_per_collision": [0.0, 0.0, 0.0, 0.0], "ωB97M-V_limited_at_300_°C_by": "the reactants' meeting, so this is only a ceiling, and the need to line up can make the real rate far lower", "ωB97M-V_tunnelling_factor_at_the_highest_saddle": [1.0, 1.0, 1.0, 1.0]}, "doubts": ["A single product has to lose its energy in collisions, so at a reactor's low pressure the rate can be far lower, or the product may fall apart in another way.", "Some of these results are doubtful; see the notes after them."], "notes_on_the_results": {"doubts": ["A stage of the singlet path has no saddle in DFT, and its rate takes that stage to be no bottleneck.", "Its highest saddle lies below the free reactants in electronic energy, where transition-state theory overstates the rate."]}, "run_times": ["search over shapes, conformers and spins, with the learned potential OrbMol-v2, 3 runs (4 to 9 atoms): 12 to 42 s each on 4 vCPUs (AMD EPYC).", "ωB97X-D3(BJ) relaxations and vibrations, and single points in four functionals, in PySCF, 2 runs (5 to 9 atoms): 438 to 1,634 s each on 8 vCPUs (AMD EPYC).", "ωB97X-D3(BJ) relaxations and vibrations, and single points in four functionals, in PySCF (4 atoms): 14 s on 4 vCPUs (AMD EPYC).", "search for a reaction's path, with the learned potential OrbMol-v2 (9 atoms): 132 s on 16 vCPUs (AMD EPYC).", "ωB97X-D3(BJ) single points along a path, and a saddle search from its top, in PySCF (9 atoms): 4,080 s on 8 vCPUs (AMD EPYC).", "ωB97X-D3(BJ) saddle search and vibrations, and single points in four functionals, in PySCF (9 atoms): 2,430 s on 8 vCPUs (AMD EPYC).", "ωB97X-D3(BJ) relaxation of a complex, its vibrations, and single points in four functionals, in PySCF, 2 runs (9 atoms): 843 to 1,076 s each on 8 vCPUs (AMD EPYC).", "CCSD(T) in a triple-zeta basis, and MP2 in that and a quadruple-zeta one, in PySCF, 2 runs (9 atoms): 2,310 to 3,461 s each on 16 vCPUs (AMD EPYC, Intel Xeon).", "CCSD(T) in a triple-zeta basis, and MP2 in that and a quadruple-zeta one, in PySCF (5 atoms): 1,362 s on 8 vCPUs (AMD EPYC).", "CCSD(T) in a triple-zeta basis, and MP2 in that and a quadruple-zeta one, in PySCF (4 atoms): 5 s on 4 vCPUs (AMD EPYC)."]}